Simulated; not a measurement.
{"material": "amorphous Si₄₄Ta₄₀La₁₆ oxynitride with 9% N", "family": "silicate, aluminate and oxynitride glasses", "design": {"Al": 0, "Mg": 0, "Sr": 0, "La": 16, "Y": 0, "Sc": 0, "Ta": 40, "Ti": 0, "nitrogen": 9}, "nominal_atomic_percent": {"Si": 14.53, "Ta": 13.21, "La": 5.28, "O": 60.95, "N": 6.03}, "method": "One small cell of this glass, which a learned potential quenched from the melt. r²SCAN in the DFT code relaxed the atoms without spin, in a cell whose volume the potential had set, and HSE06 was run on the result. A gap lies between a cell's highest filled and lowest empty levels at Γ, so tail and defect states count. The formation energy is from the elements' crystals and O₂ and N₂ molecules, with no correction. The quench is many orders of magnitude faster than any real melt's, and the glass has no hydrogen or pores, so a deposited film may be denser or lighter. This composition may crystallise, unmix or lose nitrogen when it is really melted.", "check_against_measurements": "None of these values has been checked against measurements.", "atoms_in_the_cell": {"La": 4, "N": 5, "O": 50, "Si": 12, "Ta": 11}, "shows_crystalline_order": false, "formation_energy_ev_per_atom": -2.849, "r2scan_gap_ev": 3.607, "hse06_gap_ev": 4.564, "relaxation": {"converged": true, "steps": 18, "energy_change_ev": -0.39, "largest_force_left_ev_per_angstrom": 0.058}, "structure_from_the_learned_potential": {"cubic_cell_side_angstrom": 10.675, "positions_angstrom": {"La": [[4.203, 8.423, 3.618], [4.386, 7.538, 10.311], [3.437, 3.937, 8.597], [6.057, 0.997, 3.183]], "N": [[6.838, 5.718, 6.495], [1.348, 1.947, 2.527], [2.992, 4.094, 6.123], [4.834, 2.388, 9.639], [7.804, 4.635, 4.296]], "O": [[0.761, 4.424, 8.31], [7.133, 4.385, 10.172], [5.044, 1.161, 1.081], [3.196, 6.316, 4.273], [9.993, 6.582, 7.03], [9.062, 3.802, 6.72], [8.104, 5.318, 1.729], [9.612, 3.328, 2.639], [8.094, 9.209, 7.017], [2.621, 5.403, 10.216], [4.299, 10.301, 9.413], [3.705, 1.645, 4.149], [7.287, 7.064, 10.598], [2.558, 8.882, 7.995], [3.692, 9.562, 5.647], [1.381, 0.461, 4.706], [2.564, 1.094, 10.601], [8.808, 0.668, 8.505], [8.623, 7.586, 4.206], [9.895, 0.205, 6.111], [4.907, 4.087, 4.197], [6.493, 2.211, 5.152], [3.033, 10.27, 2.752], [10.387, 9.308, 8.206], [3.538, 1.471, 6.978], [7.9, 9.693, 10.31], [4.254, 6.48, 6.6], [6.222, 8.186, 5.428], [10.077, 9.703, 3.682], [0.899, 7.041, 9.281], [2.637, 4.217, 2.715], [8.541, 8.497, 1.796], [1.697, 6.335, 6.521], [5.054, 4.271, 1.264], [5.843, 8.786, 1.156], [0.724, 3.279, 10.64], [7.421, 9.969, 3.628], [0.561, 5.328, 1.558], [0.442, 4.512, 4.736], [7.069, 2.902, 2.211], [5.562, 3.485, 7.021], [5.791, 6.477, 3.412], [5.98, 7.869, 7.989], [10.022, 0.633, 0.197], [7.591, 1.654, 10.622], [9.464, 5.588, 10.115], [3.827, 6.827, 1.734], [5.085, 5.691, 8.891], [0.731, 8.751, 5.769], [5.719, 10.277, 7.102]], "Si": [[8.557, 0.492, 10.103], [3.042, 5.754, 5.788], [8.142, 4.032, 2.734], [6.538, 8.924, 6.845], [0.202, 10.097, 5.052], [7.363, 8.549, 0.673], [4.205, 0.967, 10.345], [2.376, 0.876, 3.483], [8.658, 8.994, 3.34], [5.599, 6.324, 7.503], [8.02, 5.601, 0.125], [9.274, 10.211, 7.454]], "Ta": [[6.149, 2.935, 0.254], [4.255, 5.197, 2.703], [0.718, 5.335, 10.265], [7.288, 3.792, 6.023], [0.923, 1.616, 0.67], [10.673, 4.933, 6.657], [0.896, 7.949, 7.585], [7.151, 6.512, 4.691], [0.757, 3.996, 2.921], [4.338, 2.86, 5.595], [3.814, 10.307, 7.319]]}}, "structure_relaxed_by_dft": {"cubic_cell_side_angstrom": 10.675, "positions_angstrom": {"La": [[4.371, 8.504, 3.521], [4.373, 7.472, 10.312], [3.532, 3.979, 8.647], [5.972, 1.173, 3.303]], "N": [[6.853, 5.629, 6.532], [1.369, 1.963, 2.449], [2.761, 4.158, 6.091], [4.945, 2.376, 9.64], [7.872, 4.618, 4.33]], "O": [[0.9, 4.509, 8.32], [7.237, 4.346, 10.237], [5.083, 1.117, 1.086], [3.412, 6.355, 4.354], [10.018, 6.471, 6.986], [9.25, 3.764, 6.666], [8.151, 5.337, 1.776], [9.654, 3.344, 2.613], [8.041, 9.22, 6.946], [2.698, 5.438, 10.234], [4.274, 10.286, 9.401], [3.582, 1.629, 4.173], [7.374, 7.041, 10.608], [2.454, 8.959, 7.856], [3.689, 9.633, 5.565], [1.247, 0.446, 4.617], [2.616, 1.18, 10.526], [8.726, 0.664, 8.531], [8.523, 7.664, 4.313], [9.84, 0.303, 6.185], [4.943, 3.912, 4.186], [7.052, 2.078, 5.183], [2.986, 10.254, 2.721], [10.281, 9.273, 8.195], [3.44, 1.467, 6.956], [7.917, 9.675, 10.346], [4.196, 6.285, 6.881], [6.116, 8.071, 5.491], [9.727, 9.909, 3.756], [0.919, 7.088, 9.243], [2.68, 4.253, 2.788], [8.442, 8.508, 1.877], [1.692, 6.464, 6.444], [5.079, 4.238, 1.288], [5.802, 8.695, 1.063], [0.734, 3.323, 10.664], [7.008, 9.833, 3.597], [0.622, 5.433, 1.525], [0.442, 4.674, 4.576], [7.098, 2.918, 2.25], [5.487, 3.387, 6.816], [5.868, 6.396, 3.4], [5.992, 7.815, 8.024], [10.087, 0.606, 0.165], [7.643, 1.617, 0.016], [9.528, 5.568, 10.149], [3.851, 6.801, 1.787], [5.242, 5.62, 9.014], [0.543, 8.819, 5.742], [5.684, 10.243, 7.108]], "Si": [[8.598, 0.459, 10.143], [3.055, 5.837, 5.823], [8.194, 4.026, 2.745], [6.485, 8.875, 6.859], [0.017, 10.179, 5.04], [7.359, 8.52, 0.673], [4.271, 0.948, 10.328], [2.309, 0.845, 3.448], [8.405, 9.033, 3.409], [5.675, 6.242, 7.585], [8.092, 5.593, 0.168], [9.193, 10.23, 7.463]], "Ta": [[6.228, 2.908, 0.271], [4.303, 5.178, 2.709], [0.788, 5.414, 10.175], [7.434, 3.687, 5.998], [0.973, 1.647, 0.609], [0.141, 4.906, 6.594], [0.837, 8.008, 7.506], [7.147, 6.459, 4.74], [0.775, 4.073, 2.824], [4.088, 2.938, 5.597], [3.779, 10.318, 7.244]]}}, "run_times": ["a learned potential's quench at 7 K/ps in LAMMPS, 4 melts to a run, 4 runs (400 atoms): 3,141 to 3,198 s each on 4 vCPUs (AMD EPYC).", "a learned potential's quench of 6 small cells in LAMMPS (82 atoms): 239 s on 4 vCPUs (AMD EPYC).", "r²SCAN relaxation, 6 runs (81 to 82 atoms): 103 to 254 s each on 16 vCPUs (Intel Xeon).", "r²SCAN single point, 6 runs (81 to 82 atoms): 5 to 16 s each on 16 vCPUs (AMD EPYC, Intel Xeon).", "HSE06 single point, 6 runs (81 to 82 atoms): 23 to 39 s each on 16 vCPUs (Intel Xeon)."]}